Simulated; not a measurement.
{"formula": "Hf3V2Ga3", "space_group": "P6_3/mcm", "property": "magnetic ground state among collinear orders", "method": {"name": "r²SCAN", "program": "dft", "known_error": "On metals of V to Ni other than oxides and halides in our tests, it told rightly whether a magnet has a net moment or is an antiferromagnet in 82 of 96, made strong magnets' net moments 14% too large on average, and gave moments to 13 of 22 that have no magnetic order. Its competing phases and elements may have used any of our builds. Put on one zero, their energies agreed within 0.13 meV per atom in nine of ten, but about one magnetic run in fifty ended in another state."}, "notes": ["The moments are spins alone, and a site's is that within a sphere whose radius is about 0.4 of its atom's shortest bond.", "The values with spin–orbit coupling rest on a further run, with no atom moved and the spins started along c. All the others leave it out.", "Plain r²SCAN's moments in the antiferromagnetic metals that we tested were about right where the measured ones are large, but 1 to 2 μB too high where those are about 2 μB or less. Plain r²SCAN also gives moments, small or large, to many metals that have no magnetic order."], "caution": "Some of these results are doubtful; see the notes after them.", "values": {"magnetic_order": "antiferromagnetic", "kind_of_order_is_decided_in_this_method": true, "net_moment_μB_per_formula_unit": 0.0, "site_moments_μB": {"V": [1.56, -1.56]}, "with_spin_orbit": {"sizes_of_spin_moments_μB": {"V": 1.57}}, "without_it_on_the_same_k_points": {"sizes_of_spin_moments_μB": {"V": 1.57}}, "list_of_orders": [{"order": "the ground state's order (spins opposed in all of the V–V pairs at 2.61 Å and 2/3 at 4.47 Å)", "energy_meV_per_magnetic_atom": -88}, {"order": "spins opposed in all of the V–V pairs at 2.61 Å and 1/3 at 4.47 Å", "energy_meV_per_magnetic_atom": -61}, {"order": "spins opposed in all of the V–V pairs at 2.61 Å and all at 4.47 Å", "energy_meV_per_magnetic_atom": -61}, {"order": "spins opposed in all of the V–V pairs at 2.61 Å and none at 4.47 Å", "energy_meV_per_magnetic_atom": -50}, {"order": "no moments", "energy_meV_per_magnetic_atom": 0}]}, "structure": {"cell": {"a": 7.776, "c": 5.278}, "sites": [["Hf", "6g", 0.2449, 0, 0.25], ["V", "4d", "1/3", "2/3", 0], ["Ga", "6g", 0.5987, 0, 0.25]], "relaxed_in": "r²SCAN", "starting_structure": "a guess, made by putting other elements into another crystal's structure, and relaxing or resizing it with learned potentials"}, "ground_state": {"method": "r²SCAN", "program": "dft", "energy_above_hull_meV_per_atom": 0}, "notes_on_the_results": {"notes": ["By their coarse meshes of k-points, the list's energies can be several meV off.", "Spins are opposed in all of the V–V pairs at 2.64 Å. Only some starts reach its moments, and DFT often gives such a metal moments that the real one lacks, so this one's may not be real.", "This is the lowest state found from 16 collinear starts. The list's distances and energies, per V, are from rougher runs with fewer k-points, on the structure relaxed from parallel spins. With the two compared states relaxed and with the full k-points, this state lies 105 meV per V below the state without moments. The list leaves out further states, from −32 up.", "In its magnetic order, a distortion shifts atoms by up to 0.02 Å, which is averaged out in the structure that is given."]}}